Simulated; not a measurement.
{"formula": "Sr12Cu6In", "space_group": "Im-3", "property": "orbital make-up of the electronic states", "method": {"name": "r²SCAN, with Löwdin's projections of the states", "program": "our DFT code", "known_error": "In our tests on 61 crystals, our DFT code and VASP agreed within 0.05 eV on a centre and 1 point on a share nine times in ten, but another choice of orbitals often changes a share by 10 to 60% of itself, and typically moves a centre by 0.1 eV, or by 0.3 for an early metal's d and 0.7 for a metal's p."}, "notes": ["Our DFT code projects the states on free atoms' orbitals, made orthogonal by Löwdin's method, and our own script averages over energy, so counts and shares are approximate.", "A shell's centre is the mean energy of the middle 80% of its filled states, over all its element's atoms, and its marks are the means around their 10% and 90% points. Its count includes its share of the bonds, so a formally empty shell has one too.", "Energies are from the Fermi level, and states are counted down to −12 eV, or −17 for In 5s and In 5p. A shell may have gaps between its marks, so its centre is a mean and needn't be a level. Weight in a distant band can pull a mark far out, and the centre too.", "Densities of states are of both spins, and are converged to about 5%, except beside narrow peaks and in dips. Those at the Fermi level are averaged over about 0.1 eV, so beside a steep edge they take in its tail.", "The rest of the states lies in shells that aren't named, such as most elements' outer s, or in no orbital, as between the atoms. Most metals' empty p shells aren't projected on, so their neighbours' counts and shares take in part of that weight.", "The empty d shell of Sr is projected on for the shares, and not for the counts.", "The d shell of Sr is wide enough to take in part of the neighbours' states, so its weight at the Fermi level can be too high.", "These states are calculated without spin–orbit coupling, which would split In 5p."], "structure": {"cell": {"a": 11.021}, "sites": [["Sr", "24g", 0, 0.1816, 0.3023], ["Cu", "12e", 0.1085, 0, 0.5], ["In", "2a", 0, 0, 0]], "relaxed_in": "r²SCAN", "starting_structure": "a guess, made by putting other elements into a known structure and scaling its cell"}, "values": {"filled_shells": {"Cu 3d": {"electrons_per_atom": 9.9, "centre_eV": -2.95, "lower_mark_eV": -3.4, "upper_mark_eV": -2.5}, "In 5s": {"electrons_per_atom": 1.7, "centre_eV": -4.78, "lower_mark_eV": -5.2, "upper_mark_eV": -2.5}, "In 5p": {"electrons_per_atom": 3.6, "centre_eV": -0.75, "lower_mark_eV": -1.8, "upper_mark_eV": -0.1}}, "states_at_the_fermi_level_per_eV_per_atom": 0.78, "mean_states_per_eV_per_atom_in_ranges_from_the_fermi_level": {"−1.5 to 0 eV": 0.52, "−0.3 to 0 eV": 0.77, "0 to 0.3 eV": 0.98, "0 to 1.5 eV": 0.86}, "shares_at_the_fermi_level_percent": {"Sr 4d": 61, "In 5p": 10, "Cu 3d": 2, "the rest": 28}, "states_at_the_fermi_level_per_eV_per_atom_of_its_element": {"Sr 4d": 0.75, "Cu 3d": 0.045, "In 5s": 0.006, "In 5p": 1.44}}, "ground_state": {"method": "r²SCAN", "program": "our DFT code", "energy_above_hull_meV_per_atom": 66, "magnetic_order": "none"}, "notes_on_the_results": {"notes": ["Within 1.5 eV of the Fermi level the density of states, per eV and atom and averaged over about 0.1 eV, is highest (1.23) at +0.40 eV. It stays above half of that from −0.42 to +0.62 eV. Within 1.5 eV of the Fermi level it is lowest (0.21) at −1.25 eV."]}, "run_times": {"this_property": ["Our DFT code, r²SCAN single point with density of states, 2 runs (19 atoms, 5×5×5 k-mesh, 9×9×9 k-mesh for the density of states): 74 to 78 s each on 16 vCPUs (Intel Xeon).", "Of these, the runs added for the analysis of the shells (methods run: r²SCAN) used 21 vCPU-minutes.", "Of these, the runs added for the analysis of the Fermi level (methods run: r²SCAN) used 20 vCPU-minutes.", "A calculation may also rest on runs that weren't added for it."]}}